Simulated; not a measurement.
{"formula": "Ba(AsF3)(AsF6)2", "space_group": "P2_12_12_1", "property": "Bader charges", "method": {"name": "r²SCAN, with Bader's analysis of the density", "program": "our DFT code", "known_error": "In our tests on over 100 crystals, our DFT code's and VASP's mean charges of an element differed by 0.01 e in the median, and by about 0.3 e at most, in perchlorates, where our DFT code's match a calculation with all the electrons."}, "notes": ["Sites are numbered by element in the order of the structure's list, and are given only where an element's atoms differ by 0.05 e or more.", "A Bader charge is not an oxidation state: in a salt it's usually smaller, and in an alloy it also counts how the atoms share the space.", "Our own script averages the atoms' charges, and gives any maximum of the density on a bond between two like atoms of a non-metal or metalloid to those atoms.", "The remaining notes are on the crystal's structure and ground state.", "The gap of a halide in r²SCAN is typically 25 to 35% too narrow, by our tests."], "caution": "The crystal's structure or ground state is in some doubt; see the notes after the results.", "structure": {"cell": {"a": 11.075, "b": 10.444, "c": 10.471}, "sites": [["Ba", "4a", 0.1056, 0.2658, 0.3724], ["As", "4a", 0.022, 0.717, 0.7313], ["As", "4a", 0.1598, 0.0007, 0.0832], ["As", "4a", 0.1646, 0.4598, 0.0758], ["F", "4a", 0.0134, 0.5534, 0.7338], ["F", "4a", 0.0344, 0.9382, 0.0014], ["F", "4a", 0.0522, 0.5781, 0.0663], ["F", "4a", 0.0776, 0.2344, 0.6395], ["F", "4a", 0.0604, 0.0809, 0.1871], ["F", "4a", 0.0561, 0.348, 0.1252], ["F", "4a", 0.1604, 0.1288, 0.9809], ["F", "4a", 0.1412, 0.4201, 0.9198], ["F", "4a", 0.148, 0.7229, 0.8343], ["F", "4a", 0.2225, 0.6549, 0.5898], ["F", "4a", 0.2209, 0.9401, 0.6705], ["F", "4a", 0.1493, 0.8655, 0.1802], ["F", "4a", 0.1842, 0.4959, 0.2372], ["F", "4a", 0.2285, 0.425, 0.534], ["F", "4a", 0.2416, 0.0816, 0.4816]], "relaxed_in": "r²SCAN", "starting_structure": "a guess, made by putting other elements into another crystal's structure, and relaxing or resizing it with learned potentials"}, "values": {"mean_charges_e": {"Ba": 1.82, "As": 2.88, "F": -0.7}, "charges_of_unlike_sites_e": {"As1": 2.11, "As2": 3.27, "As3": 3.27}, "mean_basin_volumes_Å3": {"Ba": 24.3, "As": 9.1, "F": 15.2}}, "ground_state": {"method": "r²SCAN", "program": "our DFT code", "energy_above_hull_meV_per_atom": 0, "magnetic_order": "none"}, "notes_on_the_results": {"notes": ["The basins leave out 8% of the cell, where the density is under 0.001 electrons per bohr³.", "The remaining notes are on the crystal's structure and ground state.", "The crystal's relaxation moved far from the starting structure."]}, "run_times": {"this_property": ["Our DFT code, r²SCAN single point with Bader charges (76 atoms, 36 k-points): 2.9 min on 16 vCPUs (Intel Xeon)."]}}